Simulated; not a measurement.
{"series": "Selective deposition: each precursor on a layer of HexSH [hexanethiol] on amorphous HfO₂ with 6.7 OH per nm²", "what_changes": "the precursor", "about": "These values are gathered from the members' own records, and the series may have further members that aren't given here. A pair of members is compared in the methods that have both. The methods disagree on it if two put it in opposite orders, each by more than any stated margin, and it's otherwise too close to tell if one is within that margin. Signs are counted likewise. A percentage is null where the mean size is within the margin. Agreement between methods doesn't show that they're right.", "quantities": [{"quantity": "the whole precursor's adsorption energy on the full layer, in eV", "methods_and_checks": ["Plane-wave PAW DFT on slabs in the DFT code. Learned potentials proposed the structures, r²SCAN+rVV10 converged them, and any other method is a single point on those. Energies have no zero-point terms. Each member has the fastest of its searched reactions, by transition-state theory at 250 °C and 10 Pa, so the sort can change along the series. A product can fall back until its by-product leaves, or until a further step uses it up, which is assumed to take a second. An H atom that splits off an arriving molecule on a metal is assumed not to return. The layer is one packing in a small periodic cell, on an ideal slab, and a missing molecule repeats in every cell. A real layer has a range of gaps, and boundaries and dirt, and can spread aside to make room. A co-reactant can also change it, as by hydrolysing a silane's remaining ligands. So these numbers don't say whether a real film grows. No barrier in a layer has been checked against a measurement. Forty cases on layers were searched again, from another seed and with twice the effort. In r²SCAN+rVV10, 76 bound states moved by 0.06 eV on average (5% of the binding), and three were lower by 0.2 to 0.9 eV. 126 reactions' tops moved by 0.15 eV (13% of their mean distance from the gas's level): 12 were lower by 0.2 to 1.3 eV, and 14 higher by 0.2 to 1.0. So the fastest rate at 250 °C moved over a hundredfold on 17 of 75 faces. Both searches share their potentials and their rules for sites, and can miss the same path. These are calculated steps on ideal slabs, and no forecast of whether or where a film grows, even where the methods agree. A rule that we built on such steps called 22 of 50 published cases of selective deposition rightly (44%), where always saying “no selectivity” gets 25."], "members": [{"member": "Hf(NMe₂)₄ [tetrakis(dimethylamido)hafnium]", "r²SCAN+rVV10": -0.74, "rev-vdW-DF2": -0.63, "optB88-vdW": -1.02, "HSE06-D3(BJ)": -0.73, "ωB97M-V": -0.87}, {"member": "HfCl₄ [hafnium tetrachloride]", "r²SCAN+rVV10": -0.76, "rev-vdW-DF2": -0.39, "optB88-vdW": -0.65, "HSE06-D3(BJ)": -1.15, "ωB97M-V": -1.0}, {"member": "HfCp(NMe₂)₃ [(cyclopentadienyl)tris(dimethylamido)hafnium]", "r²SCAN+rVV10": -0.69, "rev-vdW-DF2": -0.64, "optB88-vdW": -0.97, "HSE06-D3(BJ)": -0.71, "ωB97M-V": -0.81}], "agreement": {"margin": 0.1, "all methods": {"on_each_member's_sign": {"agree": 3, "disagree": 0}, "on_each_pair's_order": {"agree": 0, "disagree": 2, "too_close_to_tell": 1}}, "rev-vdW-DF2 against r²SCAN+rVV10": {"on_each_member's_sign": {"agree": 3, "disagree": 0}, "on_each_pair's_order": {"agree": 0, "disagree": 0, "too_close_to_tell": 3}, "mean_difference": 0.177, "mean_absolute_difference_as_percent_of_the_mean_size": 24.2, "mean_absolute_difference_in_changes_between_members_as_percent_of_their_mean_size": null}, "optB88-vdW against r²SCAN+rVV10": {"on_each_member's_sign": {"agree": 3, "disagree": 0}, "on_each_pair's_order": {"agree": 0, "disagree": 0, "too_close_to_tell": 3}, "mean_difference": -0.15, "mean_absolute_difference_as_percent_of_the_mean_size": 30.6, "mean_absolute_difference_in_changes_between_members_as_percent_of_their_mean_size": null}, "HSE06-D3(BJ) against r²SCAN+rVV10": {"on_each_member's_sign": {"agree": 3, "disagree": 0}, "on_each_pair's_order": {"agree": 0, "disagree": 0, "too_close_to_tell": 3}, "mean_difference": -0.133, "mean_absolute_difference_as_percent_of_the_mean_size": 19.2, "mean_absolute_difference_in_changes_between_members_as_percent_of_their_mean_size": null}, "ωB97M-V against r²SCAN+rVV10": {"on_each_member's_sign": {"agree": 3, "disagree": 0}, "on_each_pair's_order": {"agree": 0, "disagree": 0, "too_close_to_tell": 3}, "mean_difference": -0.163, "mean_absolute_difference_as_percent_of_the_mean_size": 22.4, "mean_absolute_difference_in_changes_between_members_as_percent_of_their_mean_size": null}}}, {"quantity": "the energy of the fastest reaction's top on the full layer, from the reactants, in eV"}, {"quantity": "the whole precursor's adsorption energy on the layer with one molecule missing, in eV", "methods_and_checks": ["Plane-wave PAW DFT on slabs in the DFT code. Learned potentials proposed the structures, r²SCAN+rVV10 converged them, and any other method is a single point on those. Energies have no zero-point terms. Each member has the fastest of its searched reactions, by transition-state theory at 250 °C and 10 Pa, so the sort can change along the series. A product can fall back until its by-product leaves, or until a further step uses it up, which is assumed to take a second. An H atom that splits off an arriving molecule on a metal is assumed not to return. The layer is one packing in a small periodic cell, on an ideal slab, and a missing molecule repeats in every cell. A real layer has a range of gaps, and boundaries and dirt, and can spread aside to make room. A co-reactant can also change it, as by hydrolysing a silane's remaining ligands. So these numbers don't say whether a real film grows. No barrier in a layer has been checked against a measurement. Forty cases on layers were searched again, from another seed and with twice the effort. In r²SCAN+rVV10, 76 bound states moved by 0.06 eV on average (5% of the binding), and three were lower by 0.2 to 0.9 eV. 126 reactions' tops moved by 0.15 eV (13% of their mean distance from the gas's level): 12 were lower by 0.2 to 1.3 eV, and 14 higher by 0.2 to 1.0. So the fastest rate at 250 °C moved over a hundredfold on 17 of 75 faces. Both searches share their potentials and their rules for sites, and can miss the same path. These are calculated steps on ideal slabs, and no forecast of whether or where a film grows, even where the methods agree. A rule that we built on such steps called 22 of 50 published cases of selective deposition rightly (44%), where always saying “no selectivity” gets 25."], "members": [{"member": "Hf(NMe₂)₄ [tetrakis(dimethylamido)hafnium]", "r²SCAN+rVV10": -0.78, "rev-vdW-DF2": -0.69, "optB88-vdW": -1.1, "HSE06-D3(BJ)": -0.8, "ωB97M-V": -0.91}, {"member": "HfCl₄ [hafnium tetrachloride]", "r²SCAN+rVV10": -1.92, "rev-vdW-DF2": -1.48, "optB88-vdW": -1.81, "HSE06-D3(BJ)": -2.19, "ωB97M-V": -2.28}, {"member": "HfCp(NMe₂)₃ [(cyclopentadienyl)tris(dimethylamido)hafnium]", "r²SCAN+rVV10": -0.9, "rev-vdW-DF2": -0.84, "optB88-vdW": -1.26, "HSE06-D3(BJ)": -0.94, "ωB97M-V": -1.07}], "agreement": {"margin": 0.1, "all methods": {"on_each_member's_sign": {"agree": 3, "disagree": 0}, "on_each_pair's_order": {"agree": 3, "disagree": 0}}, "rev-vdW-DF2 against r²SCAN+rVV10": {"on_each_member's_sign": {"agree": 3, "disagree": 0}, "on_each_pair's_order": {"agree": 3, "disagree": 0}, "mean_difference": 0.197, "mean_absolute_difference_as_percent_of_the_mean_size": 16.4, "mean_absolute_difference_in_changes_between_members_as_percent_of_their_mean_size": 33.3}, "optB88-vdW against r²SCAN+rVV10": {"on_each_member's_sign": {"agree": 3, "disagree": 0}, "on_each_pair's_order": {"agree": 3, "disagree": 0}, "mean_difference": -0.19, "mean_absolute_difference_as_percent_of_the_mean_size": 21.9, "mean_absolute_difference_in_changes_between_members_as_percent_of_their_mean_size": 41.2}, "HSE06-D3(BJ) against r²SCAN+rVV10": {"on_each_member's_sign": {"agree": 3, "disagree": 0}, "on_each_pair's_order": {"agree": 3, "disagree": 0}, "mean_difference": -0.11, "mean_absolute_difference_as_percent_of_the_mean_size": 9.2, "mean_absolute_difference_in_changes_between_members_as_percent_of_their_mean_size": 21.9}, "ωB97M-V against r²SCAN+rVV10": {"on_each_member's_sign": {"agree": 3, "disagree": 0}, "on_each_pair's_order": {"agree": 3, "disagree": 0}, "mean_difference": -0.22, "mean_absolute_difference_as_percent_of_the_mean_size": 18.3, "mean_absolute_difference_in_changes_between_members_as_percent_of_their_mean_size": 20.2}}}, {"quantity": "the energy of the fastest reaction's top on the layer with one molecule missing, from the reactants, in eV"}]}